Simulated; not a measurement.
{"reaction": "AlCl3 + HN(CH3)2 → Al(N(CH3)2)Cl2 + HCl", "what": "Protolysis in the gas: the N(CH3)2 of HN(CH3)2 takes the place of Cl on Al, and that leaves with its H.", "about": "One reaction of two uncharged molecules in the gas. The first is a precursor for atomic layer or chemical vapour deposition, a fragment of one or the product of its earlier exchanges, and the other a co-reactant, etchant, by-product or radical that it may meet. Such reactions run where doses overlap, and are only analogues of those on a surface. The reaction was listed by rule, so the same pair may react faster in another way, and its molecules may never have been made. Each is taken as a monomer, though some, such as BH3 and many of Al's, dimerise. Formulas show which atoms are joined, and no multiple bonds.", "method": {"program": "PySCF 2.15.1, in Gaussian basis sets with density fitting. Elements beyond Kr have scalar-relativistic core potentials, and lighter ones no relativity.", "search": "The learned potential OrbMol-v2 searched each molecule's shapes, conformers and spins. It sought the path from random guesses with the bonds half made, and by drawing the free molecules together, and followed each saddle down on both sides. Isomers of one complex are taken to interconvert freely.", "structures": "The lowest few forms of each molecule and the lowest path's saddles were relaxed in ωB97X-D3(BJ), in def2-TZVP with def2-SVP on C and H. So were that path's intermediates, and the reactants' complex and the deepest one where the potential binds them by over 34 kJ/mol, in one whole spin. That functional also gave the harmonic vibrations (by finite differences), the dipoles, the Mayer bond orders and the Hirshfeld charges, whose free atoms are spherical, spin-restricted Hartree–Fock ones.", "energies": "Single points on those structures in def2-TZVPD, with no counterpoise correction. ωB97M-V is the main method, and each molecule has the spin that is lowest in it. Open shells are unrestricted, and so is a singlet saddle, pair's complex or molecule with a partly filled d shell, where ωB97X-D3(BJ) finds that lower. Those states were tested for stability only in that functional, from which the others start. The d⁰ molecules of Cr, Ru and Os were tested too, unless a doubt says otherwise, but are taken as open shells only where all four functionals prefer that by 8 kJ/mol or more, since exact exchange favours it. Other singlet molecules are restricted and untested. r²SCAN has no exact exchange, and usually puts barriers too low. Spin–orbit coupling is left out, but for the levels of free O, OH and halogen atoms, which are from separate first-order PBE0 runs in our DFT code.", "CCSD(T)": "On restricted Hartree–Fock orbitals with a frozen core, in def2-TZVPP, plus MP2's change on going to def2-QZVPP. It isn't extrapolated to a complete basis. Transition metals' outer s and p shells, and the d shells of Ga to Br and In to I, are correlated in these valence bases with no counterpoise correction, which overbinds their saddles and complexes (by up to 26 kJ/mol, or 39%, in a few tests in MP2).", "thermal_terms": "Ideal gases at 1 bar, of rigid rotors with unscaled harmonic vibrations, each in one conformer. The entropy of modes under about 100 cm⁻¹ is damped by Grimme's formula. All the methods share these terms.", "rates": "Transition-state theory from the free reactants over each saddle, with Eckart's tunnelling. That is in series with their meeting, as hard spheres 5 Å across, and with the products' parting, by detailed balance with such a meeting (or for a single product, with its falling apart at kT/h). They're forward rates, in the limit of high pressure, with any complex in a steady state. An error of 10 kJ/mol changes one eightfold at 300 °C. The shared entropies' error can be tenfold too, and isn't in the spread."}, "known_errors": ["Against measurements on small molecules, ωB97M-V missed three of our five marks. Its reaction enthalpies are off by 7 kJ/mol on average (8%) in 27 cases with no transition metal, which passed, and by 20 (24%) in 14 with one, which missed. Its 16 rates of abstraction are off threefold on average, which passed. Its 12 other rates are off twentyfold, and their changes between like cases by 106%, which missed. The worst are its only two of transition metals: Ti(NMe2)4 with NH3 is ten million times too slow, for no known reason, and Fe(CO)4 with H2, which changes spin, 20,000 times too fast. Its 20 activation energies are off by 7 kJ/mol (42%), which missed. In that order CCSD(T), which lacks that Ti case, is off by 6%, 16%, elevenfold, eightfold and 21%. Four more cases have no calculated rate. Nearly all the rates are of silanes and germanes, and none is of Mo, W, Ru, Rh or Ir, nor of an exchange between centres, a silylation, an addition to an oxo or a transfer of O.", "In 47 random cases with a rate, most of them small, a separate search from other random starts gave one over ten times higher in 1 (2%), by 300,000 times, and over ten times lower in 2.", "DFT refines only the potential's lowest saddle for a stage, unless that fails. "], "molecules": {"AlCl3": {"spin": "singlet", "reacting_bonds": ["Al–Cl 2.07 Å, order 1.27"], "charges_e": ["Al +0.54"], "dipole_D": 0.0, "symmetry_number": 6}, "HN(CH3)2": {"spin": "singlet", "reacting_bonds": ["H–N 1.01 Å, order 0.98"], "dipole_D": 1.07, "symmetry_number": 1}, "Al(N(CH3)2)Cl2": {"spin": "singlet", "reacting_bonds": ["Al–N 1.75 Å, order 1.25"], "charges_e": ["Al +0.55"], "dipole_D": 2.37, "symmetry_number": 2}, "HCl": {"spin": "singlet", "reacting_bonds": ["H–Cl 1.28 Å, order 0.99"], "dipole_D": 1.26, "symmetry_number": 1}}, "reaction_enthalpy_at_298_K_kJ_mol": {"ωB97M-V": 50.3, "PW6B95-D3(BJ)": 51.6, "PBE0-D3(BJ)": 51.9, "r²SCAN-D4": 52.2, "CCSD(T)": 48.8, "range": "3.4 kJ/mol, 7% of their mean size", "signs": "agree"}, "of_which_zero_point_kJ_mol": -11.7, "reaction_entropy_at_298_K_J_mol_K": -19.2, "ωB97M-V_reaction_free_energy_at_1_bar_kJ_mol": {"100 °C": 57.7, "200 °C": 59.8, "300 °C": 61.8, "400 °C": 63.6}, "paths": [{"whole_spin": "singlet", "tries": 64, "path": "The lowest found. A lower one may exist.", "stages": [{"no_barrier": "On the potential the free products can fall together into the reactants' complex with no barrier. ωB97X-D3(BJ) single points at 21 places on that approach, from +1 to -268 kJ/mol over those molecules in their lowest spins, show none over 4 kJ/mol, though one between two of them wouldn't show, and that functional and basis tend to bind more than ωB97M-V does."}], "lowest_complexes_found": [{"what": "the reactants' complex", "enthalpy_over_the_free_reactants_at_298_K_kJ_mol": {"ωB97M-V": -181.6, "PW6B95-D3(BJ)": -177.6, "PBE0-D3(BJ)": -181.8, "r²SCAN-D4": -180.5, "range": "4.2 kJ/mol, 2% of their mean size", "signs": "agree"}, "entropy_at_298_K_J_mol_K": -166.7, "parting": ["Al–Cl 2.11 Å, order 1.14", "H–N 1.02 Å, order 0.93"], "forming": ["Al–N 1.99 Å, order 0.63", "H–Cl 3.23 Å, order 0.00"], "charge_on_the_first_reactants_atoms_e": -0.35}]}], "rates": {"no_saddle": "The methods enter only by the reaction's free energy, so their agreement says nothing of the rate's error.", "°C": [100, 200, 300, 400], "log10_rate_constant_cm3_per_molecule_and_s": {"ωB97M-V": [-17.5, -15.9, -14.9, -14.2], "PW6B95-D3(BJ)": [-17.7, -16.1, -15.0, -14.3], "PBE0-D3(BJ)": [-17.7, -16.1, -15.1, -14.3], "r²SCAN-D4": [-17.7, -16.2, -15.1, -14.3], "CCSD(T)": [-17.3, -15.8, -14.8, -14.1], "range": [0.4, 0.4, 0.3, 0.2]}, "ωB97M-V_log10_chance_per_collision": [-8.0, -6.6, -5.6, -4.9], "ωB97M-V_limited_at_300_°C_by": "the products' parting, so this is only a ceiling, and the need to line up can make the real rate far lower"}, "doubts": ["Some of these results are doubtful; see the notes after them."], "notes_on_the_results": {"doubts": ["At 100 °C and 1 bar a complex's free energy in ωB97M-V is 119 kJ/mol under both the free reactants' and the products'. So once collisions have cooled it the pair can be held there, and the products may come far more slowly than this rate, which counts only free reactants."]}, "run_times": ["search over shapes, conformers and spins, with the learned potential OrbMol-v2, 4 runs (2 to 12 atoms): 10 to 36 s each on 4 vCPUs (AMD EPYC).", "ωB97X-D3(BJ) relaxations and vibrations, and single points in four functionals, in PySCF, 3 runs (2 to 10 atoms): 8 to 95 s each on 4 vCPUs (AMD EPYC).", "ωB97X-D3(BJ) relaxations and vibrations, and single points in four functionals, in PySCF (12 atoms): 352 s on 8 vCPUs (AMD EPYC).", "search for a reaction's path, with the learned potential OrbMol-v2 (14 atoms): 394 s on 16 vCPUs (AMD EPYC).", "ωB97X-D3(BJ) single points along a path, in PySCF (14 atoms): 233 s on 8 vCPUs (AMD EPYC).", "ωB97X-D3(BJ) relaxation of a complex, its vibrations, and single points in four functionals, in PySCF (14 atoms): 748 s on 8 vCPUs (AMD EPYC).", "CCSD(T) in a triple-zeta basis, and MP2 in that and a quadruple-zeta one, in PySCF, 3 runs (2 to 10 atoms): 4 to 91 s each on 4 vCPUs (AMD EPYC).", "CCSD(T) in a triple-zeta basis, and MP2 in that and a quadruple-zeta one, in PySCF (12 atoms): 527 s on 16 vCPUs (AMD EPYC)."]}